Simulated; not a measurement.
{"formula": "GaNbS2", "space_group": "P-6m2", "property": "Bader charges", "method": {"name": "r²SCAN, with Bader's analysis of the density", "program": "our DFT code", "known_error": "In our tests on over 100 crystals, our DFT code's and VASP's mean charges of an element differed by 0.01 e in the median, and by about 0.3 e at most, in perchlorates, where our DFT code's match a calculation with all the electrons."}, "notes": ["A Bader charge is not an oxidation state: in a salt it's usually smaller, and in an alloy it also counts how the atoms share the space.", "Our own script averages the atoms' charges, and gives any maximum of the density on a bond between two like atoms of a non-metal or metalloid to those atoms.", "Electrons between the atoms, as in an electride, count as an atom's unless the density has a maximum there."], "values": {"mean_charges_e": {"Ga": 0.37, "Nb": 1.56, "S": -0.97}, "mean_basin_volumes_Å3": {"Ga": 23.3, "Nb": 12.8, "S": 21.3}}, "structure": {"cell": {"a": 3.291, "c": 8.383}, "sites": [["Ga", "1a", 0, 0, 0], ["Nb", "1d", "1/3", "2/3", 0.5], ["S", "2g", 0, 0, 0.3128]], "relaxed_in": "r²SCAN", "starting_structure": "a guess, made by putting other elements into a known structure and scaling its cell"}, "ground_state": {"method": "r²SCAN", "program": "our DFT code", "energy_above_hull_meV_per_atom": 137, "magnetic_order": "none"}, "run_times": {"this_property": ["Our DFT code, r²SCAN single point with Bader charges (4 atoms, 3,200 k-points): 23 s on 4 vCPUs (AMD EPYC)."]}}